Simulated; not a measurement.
{"series": "Ordered monolayers: R–COOH → RCOO* + ½ H₂; bare Ni(111); 5.50 molecules per nm²", "what_changes": "the tail", "about": "These values are gathered from the members' own records, and the series may have further members that aren't given here. A pair of members is compared in the methods that have both. The methods disagree on it if two put it in opposite orders, each by more than any stated margin, and it's otherwise too close to tell if one is within that margin. Signs are counted likewise. A percentage is null where the mean size is within the margin. Agreement between methods doesn't show that they're right.", "quantities": [{"quantity": "the energy of the equation, per molecule, in eV", "methods_and_checks": ["Plane-wave PAW DFT in VASP 6.6.1, at 0 K with no vibrations. rev-vdW-DF2 relaxed the structures, and r²SCAN+rVV10, optB88-vdW and BEEF-vdW are single points on those. These calculations missed our marks against measured monolayers, as their changes of work function are off by 69 to 87%, mostly too negative, and their energies are unchecked. A second, harder search of 55 random layers found a packing over 0.1 eV lower for 3 of them, by up to 0.3 eV (16%). It moved their changes of work function, which depend strongly on the packing, by about 0.14 eV (12%) on average, and by up to 1.6 eV."], "members": [{"member": "R = ethyl", "rev-vdW-DF2": -0.91, "r²SCAN+rVV10": -1.27, "optB88-vdW": -1.1, "BEEF-vdW": -0.56}, {"member": "R = butyl", "rev-vdW-DF2": -1.07, "r²SCAN+rVV10": -1.43, "optB88-vdW": -1.32, "BEEF-vdW": -0.68}, {"member": "R = octyl", "rev-vdW-DF2": -1.4, "r²SCAN+rVV10": -1.76, "optB88-vdW": -1.8, "BEEF-vdW": -0.92}, {"member": "R = 11-aminoundecyl", "rev-vdW-DF2": -1.78, "r²SCAN+rVV10": -2.15, "optB88-vdW": -2.33, "BEEF-vdW": -1.23}, {"member": "R = 11-hydroxyundecyl", "rev-vdW-DF2": -1.76, "r²SCAN+rVV10": -2.13, "optB88-vdW": -2.3, "BEEF-vdW": -1.18}, {"member": "R = undec-10-enyl", "note": "The layer's relaxation hadn't ended, at a largest force of 0.07 eV/Å.", "rev-vdW-DF2": -1.62, "r²SCAN+rVV10": -1.98, "optB88-vdW": -2.13, "BEEF-vdW": -1.11}, {"member": "R = undecyl", "rev-vdW-DF2": -1.66, "r²SCAN+rVV10": -2.02, "optB88-vdW": -2.18, "BEEF-vdW": -1.12}, {"member": "R = dodecyl", "rev-vdW-DF2": -1.75, "r²SCAN+rVV10": -2.11, "optB88-vdW": -2.3, "BEEF-vdW": -1.19}, {"member": "R = octadecyl", "note": "The layer's relaxation hadn't ended, at a largest force of 0.14 eV/Å.", "rev-vdW-DF2": -2.28, "r²SCAN+rVV10": -2.65, "optB88-vdW": -3.04, "BEEF-vdW": -1.61}], "agreement": {"margin": 0.1, "all methods": {"on_each_member's_sign": {"agree": 9, "disagree": 0}, "on_each_pair's_order": {"agree": 28, "disagree": 0, "too_close_to_tell": 8}}, "r²SCAN+rVV10 against rev-vdW-DF2": {"on_each_member's_sign": {"agree": 9, "disagree": 0}, "on_each_pair's_order": {"agree": 30, "disagree": 0, "too_close_to_tell": 6}, "mean_difference": -0.363, "mean_absolute_difference_as_percent_of_the_mean_size": 23.0, "mean_absolute_difference_in_changes_between_members_as_percent_of_their_mean_size": 1.1}, "optB88-vdW against rev-vdW-DF2": {"on_each_member's_sign": {"agree": 9, "disagree": 0}, "on_each_pair's_order": {"agree": 30, "disagree": 0, "too_close_to_tell": 6}, "mean_difference": -0.474, "mean_absolute_difference_as_percent_of_the_mean_size": 30.0, "mean_absolute_difference_in_changes_between_members_as_percent_of_their_mean_size": 41.5}, "BEEF-vdW against rev-vdW-DF2": {"on_each_member's_sign": {"agree": 9, "disagree": 0}, "on_each_pair's_order": {"agree": 28, "disagree": 0, "too_close_to_tell": 8}, "mean_difference": 0.514, "mean_absolute_difference_as_percent_of_the_mean_size": 32.5, "mean_absolute_difference_in_changes_between_members_as_percent_of_their_mean_size": 24.2}}}, {"quantity": "the change of work function, in eV", "methods_and_checks": ["Plane-wave PAW DFT in VASP 6.6.1, at 0 K with no vibrations. rev-vdW-DF2 relaxed the structures, and r²SCAN+rVV10, optB88-vdW and BEEF-vdW are single points on those. These calculations missed our marks against measured monolayers, as their changes of work function are off by 69 to 87%, mostly too negative, and their energies are unchecked. A second, harder search of 55 random layers found a packing over 0.1 eV lower for 3 of them, by up to 0.3 eV (16%). It moved their changes of work function, which depend strongly on the packing, by about 0.14 eV (12%) on average, and by up to 1.6 eV."], "members": [{"member": "R = ethyl", "rev-vdW-DF2": -1.5, "r²SCAN+rVV10": -1.35, "optB88-vdW": -1.46, "BEEF-vdW": -1.3}, {"member": "R = butyl", "rev-vdW-DF2": -1.56, "r²SCAN+rVV10": -1.39, "optB88-vdW": -1.51, "BEEF-vdW": -1.35}, {"member": "R = octyl", "rev-vdW-DF2": -1.55, "r²SCAN+rVV10": -1.4, "optB88-vdW": -1.49, "BEEF-vdW": -1.34}, {"member": "R = 11-aminoundecyl", "rev-vdW-DF2": -2.31, "r²SCAN+rVV10": -2.17, "optB88-vdW": -2.24, "BEEF-vdW": -2.07}, {"member": "R = 11-hydroxyundecyl", "rev-vdW-DF2": -1.7, "r²SCAN+rVV10": -1.56, "optB88-vdW": -1.63, "BEEF-vdW": -1.46}, {"member": "R = undec-10-enyl", "note": "The layer's relaxation hadn't ended, at a largest force of 0.07 eV/Å.", "rev-vdW-DF2": -1.17, "r²SCAN+rVV10": -0.99, "optB88-vdW": -1.11, "BEEF-vdW": -0.96}, {"member": "R = undecyl", "rev-vdW-DF2": -1.51, "r²SCAN+rVV10": -1.34, "optB88-vdW": -1.44, "BEEF-vdW": -1.3}, {"member": "R = dodecyl", "rev-vdW-DF2": -1.55, "r²SCAN+rVV10": -1.39, "optB88-vdW": -1.48, "BEEF-vdW": -1.34}, {"member": "R = octadecyl", "note": "The layer's relaxation hadn't ended, at a largest force of 0.14 eV/Å.", "rev-vdW-DF2": -1.55, "r²SCAN+rVV10": -1.38, "optB88-vdW": -1.49, "BEEF-vdW": -1.34}], "agreement": {"margin": 0.3, "all methods": {"on_each_member's_sign": {"agree": 9, "disagree": 0}, "on_each_pair's_order": {"agree": 15, "disagree": 0, "too_close_to_tell": 21}}, "r²SCAN+rVV10 against rev-vdW-DF2": {"on_each_member's_sign": {"agree": 9, "disagree": 0}, "on_each_pair's_order": {"agree": 15, "disagree": 0, "too_close_to_tell": 21}, "mean_difference": 0.159, "mean_absolute_difference_as_percent_of_the_mean_size": 9.9, "mean_absolute_difference_in_changes_between_members_as_percent_of_their_mean_size": null}, "optB88-vdW against rev-vdW-DF2": {"on_each_member's_sign": {"agree": 9, "disagree": 0}, "on_each_pair's_order": {"agree": 15, "disagree": 0, "too_close_to_tell": 21}, "mean_difference": 0.0611, "mean_absolute_difference_as_percent_of_the_mean_size": 3.8, "mean_absolute_difference_in_changes_between_members_as_percent_of_their_mean_size": null}, "BEEF-vdW against rev-vdW-DF2": {"on_each_member's_sign": {"agree": 9, "disagree": 0}, "on_each_pair's_order": {"agree": 15, "disagree": 0, "too_close_to_tell": 21}, "mean_difference": 0.216, "mean_absolute_difference_as_percent_of_the_mean_size": 13.5, "mean_absolute_difference_in_changes_between_members_as_percent_of_their_mean_size": null}}}]}